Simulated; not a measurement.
{"material": "perovskite SrTiO₃ with 1 Sr vacancy and 1 O vacancy in 8 formula units, in the lowest arrangement found, stress-free", "wanted": "its energy against competing phases", "series": ["perovskite SrTiO₃ with n times 1 Sr vacancy and 1 O vacancy, in the lowest arrangement found, stress-free: the share changes", "perovskite ATiO₃ with 1 A vacancy and 1 O vacancy in 8 formula units, in the lowest arrangement found, stress-free: A changes", "perovskite SrMO₃ with 1 Sr vacancy and 1 O vacancy in 8 formula units, in the lowest arrangement found, stress-free: M changes"], "method": "Plane-wave PAW DFT in VASP 6.6.1 (a patched build, r10), at 0 K and without spin, in a neutral periodic cell, Sr₇Ti₈O₂₃. It has a cutoff of 600 eV, mostly the GW potentials, a correction for Pulay stress, and 8 k-points, moved a quarter of a step off Γ. The learned potential PET-MAD relaxed all 2 distinct arrangements of the added and missing atoms. It then searched for distortions from 35 shaken starts, and PBEsol relaxed its lowest 2 minima and went on from the lowest. Each functional relaxed the atoms and the lattice itself, and went on downhill wherever a vibration at Γ was unstable, alone or with a strain, whose stiffness was taken from the learned potential. So only distortions with this cell's period were tried. Each other phase has its own search and relaxations, in a cell and on a k-mesh of its own. HSE06's energies are for the r²SCAN+rVV10 structures, as PBEsol's on a fine k-mesh plus the hybrid's change from it on a coarse one.", "definitions": "A formula unit is that of the undoped host, SrTiO₃, with its share of any added or missing atoms. Energies have no zero-point or thermal part, and no surfaces. A cell's framework is the bonds of the cations on Ti's sites, up to 1.3 times each one's mean length. The cell counts as its phase while it keeps most of the ideal framework's bonds, gains few others, and keeps roughly its shape, so it may be tilted, distorted, or rebuilt around a dopant. Coordinations are Hoppe's effective ones. Other compounds of these elements, which weren't tried, may lie lower.", "known_errors": ["These energies have no check against measurements for such oxides.", "In four cases, finer k-meshes moved these energies by up to 1.5 meV per formula unit (6% of that difference), and HSE06's by up to 4 meV (1% of that one).", "A doped cell is one arrangement, and not an average over them. So the arrangement, and the cell's shape, can decide the sign of a change, and of a trend with the share.", "The learned potential slightly favours polar forms. Of the first 135 cells that were searched again from another seed, two ended lower, by 1 and 4 meV per formula unit. "], "a_formula_unit_could_split_into": {"perovskite SrTiO₃": 0.875, "rutile TiO₂": 0.125}, "its energy over the compounds into which it could split, in meV per formula unit": {"r²SCAN+rVV10": 336.4, "PBEsol": 270.7, "LDA": 304.2, "HSE06": 281.3, "methods_agree_on_the_sign": "yes"}, "each_phase_in_r²SCAN+rVV10": {"perovskite": {"space_group": "Cm", "a_b_c_A": [3.887, 3.887, 3.894], "volume_per_formula_unit_A3": 58.84, "mean_bond_A_and_coordination": {"Sr": [2.71, 10.9], "Ti": [1.931, 5.5]}, "framework's_bonds": {"ideal": 46, "lost": 0, "new": 0}, "largest_shift_from_an_ideal_site_A": 0.27, "HSE06_gap_eV": 3.52}, "perovskite SrTiO₃": {"space_group": "Cc", "a_b_c_A": [3.899, 3.899, 3.894], "volume_per_formula_unit_A3": 59.2, "mean_bond_A_and_coordination": {"Sr": [2.743, 11.7], "Ti": [1.949, 5.9]}, "framework's_bonds": {"ideal": 24, "lost": 0, "new": 0}, "largest_shift_from_an_ideal_site_A": 0.13, "HSE06_gap_eV": 3.49}, "rutile TiO₂": {"space_group": "P4_2/mnm", "a_b_c_A": [4.584, 4.584, 2.951], "volume_per_formula_unit_A3": 31.0, "mean_bond_A_and_coordination": {"Ti": [1.954, 6.0]}, "framework's_bonds": {"ideal": 48, "lost": 0, "new": 0}, "largest_shift_from_an_ideal_site_A": 0.0, "HSE06_gap_eV": 3.4}}, "run_times": ["a search with the learned potential PET-MAD, 3 runs (20 to 38 atoms): 63 to 157 s each on 16 vCPUs (AMD EPYC, Intel Xeon).", "PBEsol relaxation in VASP, 3 runs (38 atoms): 257 to 645 s each on 32 vCPUs (AMD EPYC, Intel Xeon).", "PBEsol forces on displaced atoms in VASP, 7 runs (38 atoms): 998 to 2,036 s each on 32 vCPUs (AMD EPYC, Intel Xeon).", "r²SCAN+rVV10 relaxation in VASP (38 atoms): 1,467 s on 32 vCPUs (AMD EPYC).", "PBEsol permittivity and Born charges by perturbation theory in VASP, 2 runs (38 atoms): 1,346 to 1,349 s each on 32 vCPUs (AMD EPYC).", "r²SCAN+rVV10 forces on displaced atoms in VASP, 5 runs (38 atoms): 907 to 1,394 s each on 32 vCPUs (AMD EPYC, Intel Xeon).", "r²SCAN+rVV10 relaxation under constant forces in VASP, 5 runs (38 atoms): 858 to 1,468 s each on 32 vCPUs (AMD EPYC, Intel Xeon).", "r²SCAN+rVV10 levels on a fine mesh in VASP (38 atoms): 855 s on 32 vCPUs (Intel Xeon).", "PBEsol relaxation under constant forces in VASP, 2 runs (38 atoms): 246 to 718 s each on 32 vCPUs (AMD EPYC, Intel Xeon).", "PBEsol levels on a fine mesh in VASP, 2 runs (38 atoms): 322 to 673 s each on 32 vCPUs (AMD EPYC, Intel Xeon).", "LDA relaxation in VASP (38 atoms): 767 s on 32 vCPUs (AMD EPYC).", "LDA forces on displaced atoms in VASP (38 atoms): 1,184 s on 32 vCPUs (AMD EPYC).", "LDA permittivity and Born charges by perturbation theory in VASP (38 atoms): 1,379 s on 32 vCPUs (AMD EPYC).", "LDA relaxation under constant forces in VASP (38 atoms): 624 s on 32 vCPUs (AMD EPYC).", "LDA levels on a fine mesh in VASP (38 atoms): 523 s on 32 vCPUs (AMD EPYC).", "HSE06 single point in VASP, 3 runs (20 to 38 atoms): 371 to 1,029 s each on 32 vCPUs (AMD EPYC).", "dielectric-dependent hybrid single point in VASP (38 atoms): 1,287 s on 32 vCPUs (AMD EPYC).", "PBEsol relaxation in VASP, 6 runs (20 to 24 atoms): 125 to 577 s each on 16 vCPUs (AMD EPYC, Intel Xeon).", "PBEsol forces on displaced atoms in VASP, 10 runs (20 to 24 atoms): 512 to 1,289 s each on 16 vCPUs (AMD EPYC, Intel Xeon).", "r²SCAN+rVV10 relaxation in VASP, 3 runs (20 to 24 atoms): 293 to 1,492 s each on 16 vCPUs (AMD EPYC).", "PBEsol permittivity and Born charges by perturbation theory in VASP, 2 runs (20 to 24 atoms): 1,226 to 1,308 s each on 16 vCPUs (AMD EPYC).", "r²SCAN+rVV10 forces on displaced atoms in VASP, 5 runs (20 to 24 atoms): 593 to 840 s each on 16 vCPUs (AMD EPYC, Intel Xeon).", "LDA relaxation in VASP, 2 runs (20 to 24 atoms): 856 to 877 s each on 16 vCPUs (AMD EPYC).", "LDA forces on displaced atoms in VASP, 3 runs (20 to 24 atoms): 135 to 312 s each on 16 vCPUs (AMD EPYC, Intel Xeon).", "PBEsol levels on a fine mesh in VASP, 2 runs (20 to 24 atoms): 176 to 295 s each on 16 vCPUs (AMD EPYC)."]}